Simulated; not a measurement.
{"material": "P2₁/m V₂O₅(001) on P6₃mc CdS(10-10)", "family": "junctions of semiconductors and insulators", "design": {"substrate": "CdS", "film": "V2O5", "fit": 1}, "method": "One abrupt interface between two stoichiometric slabs in vacuum, at 0 K, with the film strained to the substrate. Indices are on the axes of each space group's standard setting. Each crystal was relaxed beforehand in r²SCAN+rVV10 in VASP. The learned potential PET-MAD ranked its faces and endings, and with D3 chose the arrangement, and but for magnetic metals and some other magnets set the film's thinning and inner displacements and each slab's far face, which DFT holds as they are. r²SCAN+rVV10 in our DFT code (PAW, 480 eV, dipole correction) relaxed up to 6 Å on each side of the interface, and the same atoms of each slab alone, for up to three pairs of endings. The values are those of the pair with the highest work of separation less the cost of its two cuts, which is the potential's less what the bare slabs gain in DFT. Band edges are those of the unstrained bulk crystals in HSE06, plus any spin–orbit shift from r²SCAN in VASP, lined up by the atoms' potentials in each slab's middle, and followed to the interface along any field there.", "check_against_measurements": {"summary": "The valence offsets were compared with published measurements on 103 pairs, whatever face was measured, and the conduction offsets on 40, many of them derived from measured gaps. They were 0.91 and 0.93 eV off (root mean square). Half of the valence offsets were within 0.38 eV, but 19 missed by over 1 eV, and the worst by 3.9 eV. Sorted afterwards, those with a face that is said to be made neutral by a partly filled plane, or with a warning of a field, did no better than predicting no change, and those with a gap of over 6 eV were about 1.2 eV off. The work and the dipole are unchecked. About a fifth of the library was added after this comparison: most of its magnets, ordered alloys and semimetals, every crystal of over 24 atoms, and those with Pr, Nd or a noble gas.", "properties": {"valence offset": {"bar": "missed, with a mean error in a change of 0.92 eV, against a bar of 0.35 and 1.76 for predicting no change", "least_change_taken_as_resolved": "0.95 eV"}, "conduction offset": {"bar": "missed, with a mean error in a change of 0.70 eV, against a bar of 0.35 and 1.42 for predicting no change", "least_change_taken_as_resolved": "0.95 eV"}}}, "warnings": ["Nothing tests how far the two crystals would react in time, or whether this interface could be grown. Other faces, endings or oxygen contents can give very different values."], "caution": "Some of these results are doubtful; see the notes after them.", "substrate": {"formula": "CdS", "space_group": "P6_3mc", "lattice_lengths_A": [4.149, 4.149, 6.761], "face": "(10-10)", "cells_in_the_ending": 1, "outer_planes_before_relaxing": "CdS, CdS at 1.2 Å", "on_the_relaxed_bare_face": "each element's outermost atom lies at a depth of 0.0 Å for S and 0.8 Å for Cd", "hse06_gap_eV": 2.19, "r2scan_rvv10_gap_without_spin_orbit_coupling_eV": 1.59, "spin_orbit_coupling_included": true, "bare_ionisation_energy_eV": 6.74, "bare_electron_affinity_eV": 4.55}, "film": {"formula": "V2O5", "space_group": "P2_1/m", "lattice_lengths_A": [6.248, 3.549, 6.996], "face": "(001)", "cells_in_the_ending": 1, "outer_planes_before_relaxing": "O, VO at 1.5 Å, O₂ at 2.2 Å, V at 2.8 Å", "on_the_relaxed_bare_face": "each element's outermost atom lies at a depth of 0.0 Å for O and 1.5 Å for V", "note": "The lattice lengths are the unstrained crystal's, and the bare levels the strained film's.", "hse06_gap_eV": 2.83, "r2scan_rvv10_gap_without_spin_orbit_coupling_eV": 1.75, "spin_orbit_coupling_included": false, "bare_ionisation_energy_eV": 9.76, "bare_electron_affinity_eV": 6.93}, "fit": "4 cells of V₂O₅(001) on 3 of CdS(10-10), with [010] along [0001], in 84.2 Å² and 240 atoms; the film is strained by −0.4% and −4.8% in the plane and +5.5% along its normal", "values": {"valence_offset_eV": -2.12, "conduction_offset_eV": -1.47, "work_of_separation_J_per_m2": 0.25, "shortest_distance_across_A": 2.33, "interface_dipole_eV": 0.9, "alignment": "staggered (type II), with the lower conduction edge in V₂O₅ and the higher valence edge in CdS"}, "standard_errors": {"valence_offset_eV": 0.2, "conduction_offset_eV": 0.2, "interface_dipole_eV": 0.2}, "definitions": {"valence_offset_eV": "The film's valence edge less the substrate's.", "conduction_offset_eV": "The film's conduction edge less the substrate's.", "work_of_separation_J_per_m2": "The energy to part the interface into two relaxed slabs, with the film still strained.", "shortest_distance_across_A": "The shortest distance between an atom of the substrate and one of the film.", "interface_dipole_eV": "How far joining raises the film's levels against the substrate's, from where a common vacuum level puts them.", "standard_errors": "Rough allowances for tied endings, a field in a slab, charge in r²SCAN's bands or a semimetal's gap on the k-mesh. They aren't statistical, and leave out the method's own error."}, "search": ["the learned potential PET-MAD, with D3's dispersion, relaxed 32 placings, and has a work of separation of 0.34 J/m² for this one", "CdS ends, before relaxing and in one cell of its face, in CdS, CdS at 1.2 Å", "V₂O₅ ends, before relaxing and in one cell of its face, in O, VO at 1.5 Å, O₂ at 2.2 Å, V at 2.8 Å"], "other_endings": [], "bonding": "shortest distance across 2.33 Å (O–Cd, the film's atom first); contacts within 1.17 times their covalent radii and 0.7 Å of both atoms' shortest: O–Cd 1.2 per nm² at 2.33 Å", "structure": {"cell_A": [[0.0, 6.761, 0.0], [-12.448, 0.0, 0.0], [0.0, 0.0, 57.6]], "symbols": "Cd S Cd S Cd S Cd S Cd S Cd S Cd S Cd S Cd S Cd S Cd S Cd S Cd S Cd S Cd S Cd S Cd S Cd S Cd S Cd S Cd S Cd S Cd S Cd S Cd S Cd S Cd S Cd S Cd S Cd S Cd S Cd S Cd S Cd S Cd S Cd S O O V O O V O O V O O V O O O O V O O V O O V O O V O O O O V O O V O O V O O V O O O O V O O V O O V O O V O O O O V O O V O O V O O V O O O O V O O V O O V O O V O O O O V O O V O O V O O V O O O O V O O V O O V O O V O O O O V O O V O O V O O V O O O O V O O V O O V O O V O O O O V O O V O O V O O V O O O O V O O V O O V O O V O O", "substrate_atoms": 72, "positions_from_the_learned_potential_A": [[-6.22, 6.3, 7.95], [-6.22, 4.02, 7.2], [-8.3, 3.36, 8.44], [-8.3, 0.77, 8.58], [-4.15, 6.71, 11.0], [-4.15, 4.18, 10.9], [-6.22, 3.38, 12.13], [-6.22, 0.84, 12.13], [-6.22, 0.0, 14.52], [-6.22, 4.22, 14.52], [-8.3, 3.38, 15.72], [-8.3, 0.84, 15.72], [-4.15, 0.0, 18.12], [-4.15, 4.22, 18.12], [-6.22, 3.38, 19.31], [-6.22, 0.84, 19.31], [-6.22, 0.0, 21.71], [-6.22, 4.22, 21.71], [-8.29, 3.39, 22.93], [-8.29, 0.85, 22.84], [-4.16, 0.05, 25.5], [-4.15, 4.24, 25.21], [-6.13, 3.06, 26.16], [-6.27, 0.7, 26.66], [-2.07, 6.3, 7.95], [-2.07, 4.02, 7.2], [-4.15, 3.36, 8.44], [-4.15, 0.77, 8.58], [-12.45, 6.71, 11.0], [-12.45, 4.18, 10.9], [-2.07, 3.38, 12.13], [-2.07, 0.84, 12.13], [-2.07, 0.0, 14.52], [-2.07, 4.22, 14.52], [-4.15, 3.38, 15.72], [-4.15, 0.84, 15.72], [-0.0, 0.0, 18.12], [-0.0, 4.22, 18.12], [-2.07, 3.38, 19.31], [-2.07, 0.84, 19.31], [-2.07, 0.0, 21.71], [-2.07, 4.22, 21.71], [-4.15, 3.32, 22.86], [-4.15, 0.79, 22.95], [-0.08, 0.04, 25.29], [-0.08, 4.23, 25.29], [-2.15, 3.07, 26.13], [-2.04, 0.71, 26.64], [-10.37, 6.3, 7.95], [-10.37, 4.02, 7.2], [-12.45, 3.36, 8.44], [-12.45, 0.77, 8.58], [-8.3, 6.71, 11.0], [-8.3, 4.18, 10.9], [-10.37, 3.38, 12.13], [-10.37, 0.84, 12.13], [-10.37, 0.0, 14.52], [-10.37, 4.22, 14.52], [-12.45, 3.38, 15.72], [-12.45, 0.84, 15.72], [-8.3, 0.0, 18.12], [-8.3, 4.22, 18.12], [-10.37, 3.38, 19.31], [-10.37, 0.84, 19.31], [-10.37, 0.0, 21.71], [-10.37, 4.22, 21.71], [-0.0, 3.38, 22.92], [-0.01, 0.85, 22.84], [-8.2, 0.03, 25.28], [-8.22, 4.22, 25.32], [-10.39, 3.24, 26.1], [-10.36, 0.78, 26.17], [-6.4, 0.83, 50.4], [-2.44, 0.85, 49.0], [-6.77, 0.84, 48.89], [-6.78, 5.92, 48.21], [-4.91, 0.85, 48.14], [-3.38, 0.85, 47.59], [-3.11, 5.92, 46.99], [-7.55, 0.86, 46.53], [-7.27, 5.93, 45.93], [-5.74, 5.93, 45.38], [-3.88, 0.84, 45.28], [-3.88, 5.89, 44.61], [-8.23, 5.93, 44.53], [-6.48, 0.93, 43.01], [-4.18, 5.85, 43.08], [-2.43, 0.85, 41.56], [-6.8, 0.87, 41.47], [-6.77, 5.91, 40.78], [-4.9, 0.77, 40.74], [-3.4, 0.87, 40.15], [-3.1, 5.94, 39.56], [-7.52, 0.85, 39.15], [-7.22, 5.91, 38.56], [-5.71, 6.01, 37.97], [-3.85, 0.87, 37.93], [-3.83, 5.91, 37.24], [-8.19, 5.93, 37.15], [-6.44, 0.93, 35.63], [-4.15, 5.85, 35.7], [-2.4, 0.84, 34.24], [-6.72, 0.89, 34.1], [-6.78, 5.94, 33.4], [-4.89, 0.85, 33.36], [-3.34, 0.85, 32.86], [-3.14, 5.97, 32.15], [-7.54, 0.87, 31.7], [-7.25, 5.93, 31.13], [-5.73, 5.93, 30.56], [-3.88, 0.86, 30.21], [-3.85, 5.88, 29.8], [-8.21, 5.89, 29.71], [-4.21, 5.66, 28.29], [-0.18, 0.83, 50.4], [-8.66, 0.85, 49.0], [-0.55, 0.84, 48.89], [-0.55, 5.92, 48.21], [-11.13, 0.85, 48.14], [-9.6, 0.85, 47.59], [-9.34, 5.92, 46.99], [-1.33, 0.86, 46.53], [-1.04, 5.93, 45.93], [-11.97, 5.93, 45.38], [-10.1, 0.84, 45.28], [-10.1, 5.89, 44.61], [-2.0, 5.93, 44.53], [-0.26, 0.93, 43.01], [-10.41, 5.85, 43.08], [-8.66, 0.85, 41.56], [-0.57, 0.87, 41.47], [-0.54, 5.91, 40.78], [-11.13, 0.77, 40.74], [-9.62, 0.87, 40.15], [-9.33, 5.94, 39.56], [-1.29, 0.85, 39.15], [-1.0, 5.91, 38.56], [-11.94, 6.01, 37.97], [-10.07, 0.87, 37.93], [-10.06, 5.91, 37.24], [-1.97, 5.93, 37.15], [-0.22, 0.93, 35.63], [-10.37, 5.85, 35.7], [-8.62, 0.86, 34.26], [-0.5, 0.89, 34.1], [-0.56, 5.94, 33.41], [-11.12, 0.86, 33.39], [-9.57, 0.86, 32.89], [-9.35, 5.99, 32.17], [-1.34, 0.86, 31.71], [-1.04, 5.93, 31.14], [-11.95, 5.93, 30.6], [-10.13, 0.86, 30.14], [-10.09, 5.86, 29.81], [-1.97, 5.88, 29.71], [-10.47, 5.57, 28.31], [-6.4, 4.21, 50.4], [-2.44, 4.23, 49.0], [-6.77, 4.22, 48.89], [-6.78, 2.54, 48.21], [-4.91, 4.23, 48.14], [-3.38, 4.23, 47.59], [-3.11, 2.54, 46.99], [-7.55, 4.24, 46.53], [-7.27, 2.55, 45.93], [-5.74, 2.55, 45.38], [-3.88, 4.22, 45.28], [-3.88, 2.51, 44.61], [-8.23, 2.55, 44.53], [-6.48, 4.31, 43.01], [-4.18, 2.47, 43.08], [-2.43, 4.23, 41.56], [-6.8, 4.25, 41.47], [-6.77, 2.53, 40.78], [-4.9, 4.15, 40.74], [-3.4, 4.25, 40.15], [-3.1, 2.56, 39.56], [-7.52, 4.23, 39.15], [-7.22, 2.53, 38.56], [-5.71, 2.63, 37.97], [-3.85, 4.25, 37.93], [-3.83, 2.53, 37.24], [-8.19, 2.55, 37.15], [-6.44, 4.31, 35.63], [-4.15, 2.47, 35.7], [-2.44, 4.24, 34.13], [-6.78, 4.27, 34.1], [-6.77, 2.56, 33.41], [-4.92, 4.24, 33.3], [-3.41, 4.24, 32.73], [-3.13, 2.5, 32.16], [-7.54, 4.24, 31.7], [-7.25, 2.56, 31.11], [-5.73, 2.56, 30.52], [-3.85, 4.23, 30.59], [-3.84, 2.58, 29.78], [-8.22, 2.61, 29.7], [-4.2, 2.78, 28.25], [-0.18, 4.21, 50.4], [-8.66, 4.23, 49.0], [-0.55, 4.22, 48.89], [-0.55, 2.54, 48.21], [-11.13, 4.23, 48.14], [-9.6, 4.23, 47.59], [-9.34, 2.54, 46.99], [-1.33, 4.24, 46.53], [-1.04, 2.55, 45.93], [-11.97, 2.55, 45.38], [-10.1, 4.22, 45.28], [-10.1, 2.51, 44.61], [-2.0, 2.55, 44.53], [-0.26, 4.31, 43.01], [-10.41, 2.47, 43.08], [-8.66, 4.23, 41.56], [-0.57, 4.25, 41.47], [-0.54, 2.53, 40.78], [-11.13, 4.15, 40.74], [-9.62, 4.25, 40.15], [-9.33, 2.56, 39.56], [-1.29, 4.23, 39.15], [-1.0, 2.53, 38.56], [-11.94, 2.63, 37.97], [-10.07, 4.25, 37.93], [-10.06, 2.53, 37.24], [-1.97, 2.55, 37.15], [-0.22, 4.31, 35.63], [-10.37, 2.47, 35.7], [-8.65, 4.23, 34.11], [-0.56, 4.27, 34.1], [-0.56, 2.56, 33.42], [-11.15, 4.24, 33.32], [-9.64, 4.24, 32.72], [-9.37, 2.49, 32.14], [-1.34, 4.24, 31.72], [-1.04, 2.55, 31.15], [-11.94, 2.55, 30.65], [-10.07, 4.24, 30.66], [-10.09, 2.59, 29.86], [-1.96, 2.6, 29.71], [-10.54, 2.9, 28.38]], "relaxed_positions_A": [[-6.22, 6.3, 7.95], [-6.22, 4.02, 7.2], [-8.3, 3.36, 8.44], [-8.3, 0.77, 8.58], [-4.15, 6.71, 11.0], [-4.15, 4.18, 10.9], [-6.22, 3.38, 12.13], [-6.22, 0.84, 12.13], [-6.22, 0.0, 14.52], [-6.22, 4.22, 14.52], [-8.3, 3.38, 15.72], [-8.3, 0.84, 15.72], [-4.15, 0.0, 18.12], [-4.15, 4.22, 18.12], [-6.22, 3.38, 19.31], [-6.22, 0.84, 19.31], [-6.22, 0.0, 21.71], [-6.22, 4.22, 21.71], [-8.29, 3.39, 22.91], [-8.28, 0.85, 22.86], [-4.17, 0.05, 25.5], [-4.16, 4.25, 25.22], [-6.13, 3.05, 26.14], [-6.27, 0.71, 26.72], [-2.07, 6.3, 7.95], [-2.07, 4.02, 7.2], [-4.15, 3.36, 8.44], [-4.15, 0.77, 8.58], [-12.45, 6.71, 11.0], [-12.45, 4.18, 10.9], [-2.07, 3.38, 12.13], [-2.07, 0.84, 12.13], [-2.07, 0.0, 14.52], [-2.07, 4.22, 14.52], [-4.15, 3.38, 15.72], [-4.15, 0.84, 15.72], [0.0, 0.0, 18.12], [0.0, 4.22, 18.12], [-2.07, 3.38, 19.31], [-2.07, 0.84, 19.31], [-2.07, 0.0, 21.71], [-2.07, 4.22, 21.71], [-4.15, 3.32, 22.84], [-4.15, 0.79, 22.97], [-0.14, 0.03, 25.29], [-0.09, 4.23, 25.29], [-2.16, 3.06, 26.11], [-2.06, 0.72, 26.68], [-10.37, 6.3, 7.95], [-10.37, 4.02, 7.2], [-12.45, 3.36, 8.44], [-12.45, 0.77, 8.58], [-8.3, 6.71, 11.0], [-8.3, 4.18, 10.9], [-10.37, 3.38, 12.13], [-10.37, 0.84, 12.13], [-10.37, 0.0, 14.52], [-10.37, 4.22, 14.52], [-12.45, 3.38, 15.72], [-12.45, 0.84, 15.72], [-8.3, 0.0, 18.12], [-8.3, 4.22, 18.12], [-10.37, 3.38, 19.31], [-10.37, 0.84, 19.31], [-10.37, 0.0, 21.71], [-10.37, 4.22, 21.71], [-0.0, 3.38, 22.89], [-0.01, 0.85, 22.86], [-8.15, 0.02, 25.28], [-8.21, 4.22, 25.32], [-10.38, 3.26, 26.07], [-10.37, 0.79, 26.08], [-6.38, 0.82, 50.37], [-2.41, 0.84, 48.96], [-6.75, 0.83, 48.86], [-6.75, 5.91, 48.18], [-4.88, 0.84, 48.1], [-3.35, 0.84, 47.56], [-3.09, 5.91, 46.95], [-7.53, 0.84, 46.49], [-7.24, 5.91, 45.9], [-5.72, 5.92, 45.35], [-3.85, 0.83, 45.25], [-3.85, 5.88, 44.58], [-8.2, 5.92, 44.5], [-6.45, 0.92, 42.97], [-4.16, 5.83, 43.05], [-2.41, 0.83, 41.52], [-6.77, 0.86, 41.43], [-6.74, 5.9, 40.75], [-4.88, 0.75, 40.7], [-3.37, 0.85, 40.11], [-3.08, 5.92, 39.52], [-7.49, 0.83, 39.11], [-7.2, 5.9, 38.53], [-5.69, 6.0, 37.94], [-3.82, 0.85, 37.89], [-3.8, 5.9, 37.21], [-8.16, 5.92, 37.12], [-6.42, 0.92, 35.59], [-4.12, 5.83, 35.67], [-2.41, 0.84, 34.2], [-6.72, 0.88, 34.06], [-6.78, 5.94, 33.39], [-4.9, 0.85, 33.33], [-3.34, 0.85, 32.82], [-3.11, 5.95, 32.15], [-7.55, 0.86, 31.71], [-7.26, 5.93, 31.13], [-5.73, 5.93, 30.57], [-3.87, 0.86, 30.33], [-3.87, 5.89, 29.82], [-8.21, 5.89, 29.72], [-4.23, 5.71, 28.31], [-0.15, 0.82, 50.37], [-8.64, 0.84, 48.96], [-0.52, 0.83, 48.86], [-0.53, 5.91, 48.18], [-11.11, 0.84, 48.1], [-9.58, 0.84, 47.56], [-9.31, 5.91, 46.95], [-1.3, 0.84, 46.49], [-1.02, 5.91, 45.9], [-11.94, 5.92, 45.35], [-10.08, 0.83, 45.25], [-10.08, 5.88, 44.58], [-1.98, 5.92, 44.5], [-0.23, 0.92, 42.97], [-10.38, 5.83, 43.05], [-8.63, 0.83, 41.52], [-0.55, 0.86, 41.43], [-0.52, 5.9, 40.75], [-11.1, 0.75, 40.7], [-9.6, 0.85, 40.11], [-9.3, 5.92, 39.52], [-1.27, 0.83, 39.11], [-0.97, 5.9, 38.53], [-11.91, 6.0, 37.94], [-10.05, 0.85, 37.89], [-10.03, 5.9, 37.21], [-1.94, 5.92, 37.12], [-0.19, 0.92, 35.59], [-10.35, 5.83, 35.67], [-8.63, 0.86, 34.22], [-0.5, 0.88, 34.07], [-0.55, 5.94, 33.39], [-11.12, 0.85, 33.35], [-9.57, 0.86, 32.84], [-9.33, 5.97, 32.16], [-1.34, 0.86, 31.72], [-1.03, 5.93, 31.14], [-11.94, 5.93, 30.6], [-10.11, 0.86, 30.26], [-10.1, 5.88, 29.82], [-1.98, 5.88, 29.73], [-10.5, 5.65, 28.32], [-6.38, 4.2, 50.37], [-2.41, 4.22, 48.96], [-6.75, 4.21, 48.86], [-6.75, 2.53, 48.18], [-4.88, 4.22, 48.1], [-3.35, 4.22, 47.56], [-3.09, 2.53, 46.95], [-7.53, 4.22, 46.49], [-7.24, 2.53, 45.9], [-5.72, 2.54, 45.35], [-3.85, 4.21, 45.25], [-3.85, 2.5, 44.58], [-8.2, 2.54, 44.5], [-6.45, 4.3, 42.97], [-4.16, 2.45, 43.05], [-2.41, 4.21, 41.52], [-6.77, 4.24, 41.43], [-6.74, 2.52, 40.75], [-4.88, 4.13, 40.7], [-3.37, 4.23, 40.11], [-3.08, 2.54, 39.52], [-7.49, 4.21, 39.11], [-7.2, 2.52, 38.53], [-5.69, 2.62, 37.94], [-3.82, 4.23, 37.89], [-3.8, 2.52, 37.21], [-8.16, 2.54, 37.12], [-6.42, 4.3, 35.59], [-4.12, 2.45, 35.67], [-2.43, 4.23, 34.13], [-6.78, 4.26, 34.07], [-6.77, 2.56, 33.38], [-4.92, 4.24, 33.29], [-3.4, 4.23, 32.72], [-3.1, 2.52, 32.16], [-7.55, 4.24, 31.72], [-7.25, 2.55, 31.12], [-5.73, 2.55, 30.55], [-3.86, 4.23, 30.59], [-3.85, 2.57, 29.81], [-8.22, 2.59, 29.71], [-4.22, 2.72, 28.28], [-0.15, 4.2, 50.37], [-8.64, 4.22, 48.96], [-0.52, 4.21, 48.86], [-0.53, 2.53, 48.18], [-11.11, 4.22, 48.1], [-9.58, 4.22, 47.56], [-9.31, 2.53, 46.95], [-1.3, 4.22, 46.49], [-1.02, 2.53, 45.9], [-11.94, 2.54, 45.35], [-10.08, 4.21, 45.25], [-10.08, 2.5, 44.58], [-1.98, 2.54, 44.5], [-0.23, 4.3, 42.97], [-10.38, 2.45, 43.05], [-8.63, 4.21, 41.52], [-0.55, 4.24, 41.43], [-0.52, 2.52, 40.75], [-11.1, 4.13, 40.7], [-9.6, 4.23, 40.11], [-9.3, 2.54, 39.52], [-1.27, 4.21, 39.11], [-0.97, 2.52, 38.53], [-11.91, 2.62, 37.94], [-10.05, 4.23, 37.89], [-10.03, 2.52, 37.21], [-1.94, 2.54, 37.12], [-0.19, 4.3, 35.59], [-10.35, 2.45, 35.67], [-8.65, 4.22, 34.12], [-0.56, 4.26, 34.07], [-0.55, 2.56, 33.39], [-11.15, 4.24, 33.3], [-9.63, 4.24, 32.72], [-9.34, 2.5, 32.14], [-1.33, 4.24, 31.73], [-1.04, 2.55, 31.15], [-11.94, 2.55, 30.63], [-10.08, 4.24, 30.64], [-10.09, 2.58, 29.86], [-1.97, 2.59, 29.72], [-10.53, 2.83, 28.36]], "largest_force_eV_per_A": 0.029}, "notes_on_the_results": {"warnings": ["In r²SCAN's narrower gaps the two crystals' bands overlap, so charge that passes between them may make the offsets too small."]}, "run_times": ["structure search with the learned potential PET-MAD and D3 (240 atoms): 782 s on 16 vCPUs (AMD EPYC).", "r²SCAN+rVV10 potentials and edges of a bulk crystal in our DFT code, 2 runs (4 to 14 atoms): 5 to 6 s each on 16 vCPUs (AMD EPYC, Intel Xeon).", "HSE06 band edges of a bulk crystal in our DFT code, 2 runs (4 to 14 atoms): 11 to 23 s each on 16 vCPUs (AMD EPYC, Intel Xeon).", "r²SCAN+rVV10 relaxation of a slab in our DFT code, 3 runs (72 to 240 atoms): 61 to 1,228 s each on 16 vCPUs (AMD EPYC).", "r²SCAN+rVV10 single point of a slab in our DFT code, 3 runs (72 to 240 atoms): 43 to 501 s each on 16 vCPUs (AMD EPYC)."]}